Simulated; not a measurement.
{"formula": "Fe2Co4AlSi", "space_group": "R-3m", "property": "orbital make-up of the electronic states", "method": {"name": "r²SCAN, with Löwdin's projections of the states", "program": "our DFT code", "known_error": "In our tests on 61 crystals, our DFT code and VASP agreed within 0.05 eV on a centre and 1 point on a share nine times in ten, but another choice of orbitals often changes a share by 10 to 60% of itself, and typically moves a centre by 0.1 eV, or by 0.3 for an early metal's d and 0.7 for a metal's p."}, "notes": ["Our DFT code projects the states on free atoms' orbitals, made orthogonal by Löwdin's method, and our own script averages over energy, so counts and shares are approximate.", "A shell's centre is the mean energy of the middle 80% of its filled states, over all its element's atoms, and its marks are the means around their 10% and 90% points. Its count includes its share of the bonds, so a formally empty shell has one too.", "Energies are from the Fermi level, and states are counted down to −12 eV, or −17 for Al 3p and Si 3p. A shell may have gaps between its marks, so its centre is a mean and needn't be a level. Weight in a distant band can pull a mark far out, and the centre too.", "Densities of states are of both spins, and are converged to about 5%, except beside narrow peaks and in dips. Those at the Fermi level are averaged over about 0.1 eV, so beside a steep edge they take in its tail.", "The rest of the states lies in shells that aren't named, such as most elements' outer s, or in no orbital, as between the atoms. Most metals' empty p shells aren't projected on, so their neighbours' counts and shares take in part of that weight.", "The remaining notes are on the crystal's structure and ground state.", "r²SCAN can give a metal moments that are too large, or that the real one lacks, and can choose the wrong order."], "values": {"filled_shells": {"Fe 3d": {"electrons_per_atom": 6.6, "centre_eV": -3.58, "lower_mark_eV": -5.6, "upper_mark_eV": -1.9}, "Co 3d": {"electrons_per_atom": 7.9, "centre_eV": -2.51, "lower_mark_eV": -4.7, "upper_mark_eV": -1.0}, "Al 3p": {"electrons_per_atom": 2.7, "centre_eV": -4.13, "lower_mark_eV": -7.1, "upper_mark_eV": -1.4}, "Si 3p": {"electrons_per_atom": 3.3, "centre_eV": -4.85, "lower_mark_eV": -7.2, "upper_mark_eV": -1.6}}, "states_at_the_fermi_level_per_eV_per_atom": 0.16, "mean_states_per_eV_per_atom_in_ranges_from_the_fermi_level": {"−1.5 to 0 eV": 0.75, "−0.3 to 0 eV": 0.17, "0 to 0.3 eV": 0.15, "0 to 1.5 eV": 0.77}, "shares_at_the_fermi_level_percent": {"Co 3d": 38, "Si 3p": 16, "Al 3p": 13, "Fe 3d": 11, "the rest": 22}, "states_at_the_fermi_level_per_eV_per_atom_of_its_element": {"Fe 3d": 0.066, "Co 3d": 0.12, "Al 3p": 0.16, "Si 3p": 0.2}}, "structure": {"cell": {"a": 3.979, "c": 19.494}, "sites": [["Fe", "6c", 0, 0, 0.2507], ["Co", "6c", 0, 0, 0.1273], ["Co", "6c", 0, 0, 0.3775], ["Al", "3a", 0, 0, 0], ["Si", "3b", 0, 0, 0.5]], "relaxed_in": "r²SCAN", "starting_structure": "a guess, made by putting other elements into another crystal's structure, and relaxing or resizing it with learned potentials"}, "ground_state": {"method": "r²SCAN", "program": "our DFT code", "energy_above_hull_meV_per_atom": 0, "magnetic_order": "ferromagnetic"}, "notes_on_the_results": {"notes": ["Within 1.5 eV of the Fermi level the density of states, per eV and atom and averaged over about 0.1 eV, is highest (1.76) at +1.10 eV. Within 1.5 eV of the Fermi level it is lowest (0.15) at +0.15 eV."]}, "run_times": {"this_property": ["Our DFT code, r²SCAN single point with density of states (8 atoms, 11×11×11 k-mesh, 19×19×19 k-mesh for the density of states, spin-polarised): 50 s on 16 vCPUs (AMD EPYC)."]}}